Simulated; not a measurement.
{"formula": "Ti5SbP2", "space_group": "I4/mcm", "property": "plasma frequency and Fermi velocity", "method": {"name": "r²SCAN", "program": "The DFT code and BoltzTraP2 26.3.1", "known_error": "In our tests on 28 metals, its plasma frequencies missed the measured ones by 13% in the median and were mostly too high, most of all in the magnets Fe and FeSn, at 1.7 and 2.6 times the measured."}, "notes": ["BoltzTraP2 interpolated the bands from 520 irreducible k-points. The sums over the Fermi surface are at 300 K, without spin–orbit coupling. The plasma frequency is Drude's, unscreened. All electrons are taken to have one mean free path λ, which isn't calculated. Correlations that make electrons heavier are left out."], "structure": {"cell": {"a": 6.542, "c": 11.806}, "sites": [["Ti", "4c", 0, 0, 0], ["Ti", "16l", 0.157, 0.657, 0.1388], ["Sb", "4a", 0, 0, 0.25], ["P", "8h", 0.3586, 0.8586, 0]], "relaxed_in": "r²SCAN", "starting_structure": "a guess, made by putting other elements into another crystal's structure, and relaxing or resizing it with learned potentials"}, "values": {"plasma_frequency_eV": 2.26, "rms_fermi_velocity_1e5_m_per_s": 2.7, "resistivity_times_mean_free_path_1e-16_ohm_m2": 28.0, "lowest_plasma_frequency_eV": 1.93, "highest_plasma_frequency_eV": 2.81, "resistivity_times_mean_free_path_along_best_axis_1e-16_ohm_m2": 18.2, "resistivity_times_mean_free_path_along_worst_axis_1e-16_ohm_m2": 38.2}, "ground_state": {"method": "r²SCAN", "program": "dft", "energy_above_hull_meV_per_atom": 0, "magnetic_order": "none"}, "notes_on_the_results": {"notes": ["The plasma frequency is 1.93 eV in the ab plane and 2.81 along c, with a root mean square of 2.26. On their own k-mesh, these sums have 0.42 states per eV and atom at the Fermi level.", "The resistivity times λ is 38.2 × 10⁻¹⁶ Ω m² in the ab plane and 18.2 along c, with a harmonic mean of 28.0."]}, "run_times": {"this_property": ["r²SCAN single point with band energies, 7 runs (16 atoms, 200 k-points): from 8 s (bands at 38 k-points) to 40 s (bands at 520 k-points) on 16 vCPUs (AMD EPYC), summing to 3.1 min.", "BoltzTraP2, band interpolation and Boltzmann transport, 4 runs (16 atoms, 9 bands): from 3 s (38 irreducible k-points) to 5 s (520 irreducible k-points) on 4 vCPUs (Intel Xeon), summing to 15 s.", "Together these used 50 vCPU-minutes."]}}